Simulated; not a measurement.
{"subject": "a clean grain boundary", "material": "CoSi2 (fluorite)", "boundary": "Σ59 (7-13)[11-2] symmetric tilt boundary", "method": "Plane-wave PAW DFT in our DFT code, at 0 K, without vibrations or spin–orbit coupling. The cell is a periodic bicrystal of 108 atoms, with two equivalent boundaries about 13 Å apart. r²SCAN relaxed its atoms (to 0.01 eV/Å, from a shaken start in place of the program's test for saddles) and its third vector, with the other two held at r²SCAN's bulk lattice. The boundary's energy is the bicrystal's excess over the perfect crystal, on the same k-points in the plane. The work of separation is the energy to part one boundary into two faces in the same repeat, so it has no plastic work and no larger reconstruction. The faces are as the cut leaves them, and may keep part of the boundary. r²SCAN relaxed the faces on a coarser mesh, and their energy is on the bicrystal's. The values in PBEsol and RPBE are single points on r²SCAN's structures, scaled evenly to each method's own bulk volume. The bicrystal's mesh has 60 k-points, a Gaussian smearing of 0.15 eV is extrapolated to none, and the smooth cutoff's middle is 510 eV in r²SCAN, 450 eV in PBEsol and 450 eV in RPBE. The search for lower electronic states was on for these energies.", "search": "Potentials only proposed the structures. 3,190 trials, many with annealing, varied the grains' slide and the boundary's number of atoms, in repeats of up to 2 coincidence cells, at the crystal's own composition. Most ran on the learned potential NEP89, and the learned potential PET-MAD ranked the best. The first two searches, which were independent, did not end on the same energy. r²SCAN relaxed 5 candidates, and this is the lowest that ended soundly, or the simplest within 0.003 J/m² plus 0.7% of it. The cut is the weakest that the potential found among 122 flat and wavy ones, with the two weakest compared in r²SCAN.", "lab_check": "Our energies of conducting compounds' boundaries have no lab check, as we found no usable measurement.", "our_tests": "These are of samples from all our crystals. Of 62 boundaries searched again, about three times as long and from other seeds, 4 fell by 3 to 5% in energy and no other by over 1%. In 30, grains 1.7 times as thick changed the energy by 1.3% on average (at most 6.5%), and the excess volume by 0.03 Å (10% of its mean). Relaxing 13 again, with no symmetry and the program's own tolerances and test for saddles, left 12 within 0.5%, while one grain of the other transformed. On six, VASP's r²SCAN was within 3% of our DFT code's in the work of separation, and in the energy within 4%, or 0.003 J/m² for a twin of 0.02.", "doubts": ["Its work of separation is an upper bound, as a larger repeat or a further search may find a weaker cut.", "Some of these results are doubtful; see the notes after them."], "geometry": {"relation": "The upper grain is the lower one turned by 180° about the boundary's normal.", "disorientation_deg": 46.0, "lower_grain's_directions": {"x": "[11-2]", "y": "[-1 17 8]"}, "r²SCAN_lattice_constants_A": [5.316, 5.316, 5.316], "in_series": ["symmetric tilt about [11-2], at 85.1° (the tilt angle, which is 0° on (1-10))"]}, "boundary_energy_J_m2": {"r²SCAN": 1.243, "PBEsol": 1.113, "RPBE": 0.99}, "work_of_separation_J_m2": {"r²SCAN": 3.15, "PBEsol": 3.36, "RPBE": 2.55}, "agreement": "The methods agree on the sign of the boundary's energy, and span 20% of r²SCAN's value. The methods agree on the sign of the work of separation, and span 26% of r²SCAN's value.", "r²SCAN_form": {"about": "A bond joins unlike atoms within 2.88 Å, so any between like atoms go uncounted. An atom is disturbed if its nearest shells, of twelve or more atoms, lie, as a root mean square, over a tenth of the shortest bond from their places in either grain. A hole's radius is the distance from its middle to the nearest nucleus. Counts are for one boundary.", "excess_volume_A3_per_A2": 0.07, "repeat_in_coincidence_cells": 1, "repeat's_area_A2": 54.3, "the_boundary's_plane_is": "no mirror or glide plane", "disturbed_atoms_per_nm2": 59.0, "net_bonds_missing_per_nm2": 5.5, "bonds_cut_in_separation_per_nm2": 24.0, "shortest_distances_A": {"bicrystal": {"Co–Co": 2.7, "Co–Si": 2.18, "Si–Si": 2.36}, "bulk": {"Co–Co": 3.76, "Co–Si": 2.3, "Si–Si": 2.66}}, "roomiest_hole's_radius_A": {"bicrystal": 2.3, "bulk": 2.3}}, "r²SCAN_sites": {"about": "The 12 most disturbed of the boundary's unlike sites, and then the bulk's.", "columns": ["element", "height_over_the_boundary_A", "in_each_repeat", "bonds", "shortest_bond_A", "mean_bond_A", "voronoi_volume_A3", "bader_charge_e"], "rows": [["Co", 0.58, 1, 6, 2.19, 2.28, 11.7, -0.83], ["Si", -0.08, 1, 4, 2.2, 2.35, 13.1, 0.36], ["Si", 0.01, 1, 4, 2.29, 2.34, 13.2, 0.32], ["Si", 1.05, 1, 4, 2.19, 2.35, 13.4, 0.32], ["Si", -0.58, 1, 4, 2.21, 2.32, 13.1, 0.48], ["Co", -0.06, 1, 7, 2.18, 2.27, 10.9, -1.13], ["Si", -1.25, 1, 3, 2.18, 2.19, 13.7, 0.74], ["Co", -1.62, 1, 7, 2.2, 2.26, 11.1, -1.26], ["Co", -0.66, 1, 8, 2.29, 2.39, 11.8, -0.56], ["Si", -1.82, 1, 4, 2.2, 2.27, 13.1, 0.5], ["Si", 0.34, 1, 4, 2.3, 2.4, 13.1, 0.34], ["Si", 0.84, 1, 4, 2.18, 2.23, 12.8, 0.55], ["Co", "bulk", null, 8, 2.3, 2.3, 10.6, -1.16], ["Si", "bulk", null, 4, 2.3, 2.3, 13.5, 0.58]]}, "r²SCAN_other_forms": [{"repeat_in_coincidence_cells": 1, "boundary_energy_J_m2": 1.274, "excess_volume_A3_per_A2": 0.21}, {"repeat_in_coincidence_cells": 1, "boundary_energy_J_m2": 1.349, "excess_volume_A3_per_A2": 0.11}], "r²SCAN_structure": {"about": "The relaxed bicrystal, in Cartesian Å. One boundary lies at z = 12.53, and the other at about 0.", "cell": [[6.51, 0.0, 0.0], [1.085, 8.334, 0.0], [0.0, 0.0, 25.062]], "atoms": ["Si 3.85 0.39 0.01", "Si 3.35 6.68 0.34", "Co 2.81 2.37 0.58", "Si 2.17 4.50 0.84", "Si 0.81 1.63 1.05", "Co 4.44 4.63 1.05", "Si 1.27 7.74 1.50", "Si 6.59 5.32 1.81", "Co 2.48 0.02 1.90", "Si 5.60 2.99 2.24", "Co 1.31 3.39 2.57", "Si 4.52 0.48 2.67", "Si 4.50 6.42 2.79", "Si 3.45 4.03 3.17", "Co 6.70 7.00 3.35", "Si 2.39 1.63 3.57", "Si 2.40 7.58 3.86", "Co 4.58 2.22 4.07", "Si 1.29 5.14 4.18", "Si 6.76 2.76 4.59", "Co 3.47 5.72 4.69", "Si 5.63 0.35 4.99", "Si 5.63 6.31 5.29", "Co 1.30 0.91 5.43", "Si 4.56 3.91 5.64", "Si 3.47 1.49 5.96", "Co 6.74 4.47 6.09", "Si 3.47 7.40 6.29", "Si 2.40 5.03 6.63", "Co 5.61 8.00 6.90", "Si 1.30 2.63 6.99", "Si 0.22 0.20 7.33", "Co 3.48 3.16 7.53", "Si 6.77 6.15 7.66", "Si 5.67 3.75 8.01", "Co 2.43 6.73 8.22", "Si 4.50 1.34 8.47", "Si 4.57 7.32 8.83", "Co 6.70 1.88 8.86", "Si 3.52 4.89 8.99", "Si 2.39 2.47 9.41", "Co 5.74 5.47 9.58", "Si 1.32 0.07 9.77", "Si 1.36 6.09 10.14", "Si 6.76 3.54 10.47", "Co 3.40 0.68 10.66", "Si 5.66 1.09 10.71", "Co 2.45 4.27 10.91", "Si 5.74 7.07 11.22", "Si 4.56 4.77 11.28", "Co 1.46 7.81 11.87", "Si 2.12 2.36 11.96", "Si 2.51 5.85 12.45", "Co 6.46 2.15 12.47", "Si 3.74 7.95 12.54", "Si 4.24 1.66 12.87", "Co 4.78 5.97 13.11", "Si 5.42 3.84 13.37", "Si 6.79 6.70 13.58", "Co 3.15 3.70 13.58", "Si 6.32 0.59 14.03", "Si 1.01 3.01 14.34", "Co 5.11 8.32 14.43", "Si 2.00 5.34 14.77", "Co 6.29 4.95 15.10", "Si 3.07 7.85 15.20", "Si 3.10 1.92 15.33", "Si 4.15 4.30 15.70", "Co 0.90 1.33 15.88", "Si 5.20 6.70 16.11", "Si 5.19 0.76 16.39", "Co 3.02 6.11 16.60", "Si 6.30 3.20 16.71", "Si 0.84 5.57 17.12", "Co 4.13 2.62 17.22", "Si 1.97 7.99 17.52", "Si 1.97 2.02 17.82", "Co 6.29 7.43 17.97", "Si 3.04 4.43 18.17", "Si 4.12 6.85 18.49", "Co 0.85 3.86 18.62", "Si 4.12 0.93 18.82", "Si 5.19 3.30 19.16", "Co 1.98 0.34 19.44", "Si 6.29 5.71 19.52", "Si 7.37 8.14 19.86", "Co 4.12 5.17 20.06", "Si 0.82 2.18 20.19", "Si 1.92 4.58 20.54", "Co 5.17 1.61 20.75", "Si 3.09 6.99 21.00", "Si 3.02 1.01 21.36", "Co 0.90 6.45 21.39", "Si 4.08 3.44 21.52", "Si 5.20 5.87 21.94", "Co 1.86 2.86 22.11", "Si 6.27 8.27 22.30", "Si 6.24 2.25 22.67", "Si 0.83 4.79 23.00", "Co 4.19 7.65 23.19", "Si 1.94 7.24 23.24", "Co 5.15 4.06 23.44", "Si 1.86 1.26 23.75", "Si 3.04 3.57 23.81", "Co 6.14 0.53 24.40", "Si 5.47 5.98 24.49", "Si 5.09 2.48 24.98", "Co 1.13 6.18 25.00"]}, "notes_on_the_results": {"doubts": ["So one of another composition may be lower.", "Few or none of the search's random starts led straight to this form, so a lower one may well exist.", "In r²SCAN the cleaved cell is spin-polarised."]}, "run_times": ["search for the boundary's low forms, on the learned potential NEP89 (in LAMMPS) and the learned potential PET-MAD, 4 runs: 1,149 to 1,657 s each on 16 vCPUs (AMD EPYC, Intel Xeon).", "r²SCAN relaxation of the bulk, in our DFT code (3 atoms): 19 s on 16 vCPUs (AMD EPYC).", "r²SCAN relaxation of one form of the boundary, with single points of it and of the perfect crystal, in our DFT code, 4 runs (102 to 108 atoms): 301 to 655 s each on 16 vCPUs (AMD EPYC, Intel Xeon).", "r²SCAN relaxation of one form of the boundary, with single points of it and of the perfect crystal, in our DFT code (216 atoms): 784 s on 32 vCPUs (AMD EPYC).", "r²SCAN single points of the bicrystal and the perfect crystal, in our DFT code, 3 runs (102 to 108 atoms): 482 to 1,000 s each on 32 vCPUs (AMD EPYC, Intel Xeon).", "search for the weakest cut, on the learned potential PET-MAD (108 atoms): 90 s on 16 vCPUs (Intel Xeon).", "r²SCAN relaxation and single point of the cleaved cell, in our DFT code, 2 runs (108 atoms): 1,221 to 1,619 s each on 32 vCPUs (AMD EPYC).", "PBEsol relaxation of the bulk, in our DFT code (3 atoms): 15 s on 16 vCPUs (AMD EPYC).", "PBEsol single points of the bicrystal and the perfect crystal, in our DFT code (108 atoms): 249 s on 16 vCPUs (AMD EPYC).", "PBEsol single point of the cleaved cell, in our DFT code (108 atoms): 195 s on 32 vCPUs (Intel Xeon).", "RPBE relaxation of the bulk, in our DFT code (3 atoms): 15 s on 16 vCPUs (AMD EPYC).", "RPBE single points of the bicrystal and the perfect crystal, in our DFT code (108 atoms): 390 s on 16 vCPUs (AMD EPYC).", "RPBE single point of the cleaved cell, in our DFT code (108 atoms): 221 s on 32 vCPUs (AMD EPYC)."]}